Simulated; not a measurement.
{"property": "local vibrational modes of a defect", "host": "α-Al₂O₃", "formula": "Al2O3", "defect": "Li on a site of Al", "symbol": "Li_Al", "charge": "-2", "space_group_of_the_host": "R-3c", "series": ["Local modes of an atom on a site of Al in α-Al₂O₃", "Local modes of Li_Al in α-Al₂O₃, by charge", "Local modes of Li_Al(-2) across hosts"], "method": "Every value is calculated by DFT, and not measured, in the plane-wave PAW program VASP 6.6.1, and is in the meta-GGA r²SCAN unless it's under another method's name. The cell has 80 sites, on the lattice of r²SCAN in our DFT code, with one mean-value k-point, a cutoff of 500 eV and the PAW files Al, Li_sv_GW and O_GW_new. Its charge has a uniform background, and its forces no correction for that. Each run began with a rough one in PBEsol, from neutral atoms, whose mismatch in charge can set off a BRMIX warning there. The form and spin that it starts from were the lowest at this charge in HSE06, in a search of many sites, shapes and spins in our DFT code, on an earlier build, in which this charge is stable for some Fermi levels. That leaves out states whose carrier spreads into the host's bands. Such a search misses a lower form in about 4% of cases. r²SCAN relaxed that start, and moved the light atom (Li#1) by ±0.02 Å along three axes. The other force constants began as the perfect supercell's in r²SCAN, with guessed springs for new bonds. Those that a local mode needs were then calculated, by further moves along it, until at least 95% of it lay along calculated moves. That analysis is by our own code. To compare methods, the screened hybrid HSE06 and the GGAs PBEsol and RPBE were each set to relax the defect in that cell, and to move one light atom there along its stiffest axis. All keep that one lattice. Each method's own would change its values. There is no dispersion term, spin–orbit coupling, temperature or zero-point expansion of the lattice.", "lab_check": "For modes of heavier atoms, r²SCAN passed a check against 45 measured lines in semiconductors, with none in an oxide. It found no mode for one. Its harmonic values of the rest were 2.0% off on average and 9% at worst, and its changes between defects in one host were 8% off, with the right sign in 269 of the 270 that were over 3%. HSE06 was about 2% off, and PBEsol and RPBE 3 to 4% too low. Over both H and heavier atoms, 45 isotope shifts were 4.6% off. Most of the measured lines were read in abstracts, reviews and tables, and no mode in a gap of the host's bands was among them.", "known_error": "In 95 defects in oxides, nitrides and other crystals with wide gaps, a cell of about twice this size changed local modes by 0.5% on average and 2.6% at most, but for one that relaxed otherwise. A 2×2×2 k-mesh changed those of about 120 defects by 0.2% on average and 3% at most. Harder PAW files at 950 eV changed 115 defects' modes by 0.5% on average and 7% at most. Moving every atom changed three defects' by at most 0.2%. A mode near a band's edge can count as local in one cell and not in another, and one can be missed if it's weakly localised, above all in a gap, or if it lies mostly on a displaced neighbour. Under 1,000 cm⁻¹ HSE06's values, which come from its forces, are now and then rough. ", "definitions": "A local mode here lies outside the perfect crystal's phonon bands (over 1% above their top, or in a gap and 2.5% clear of them), and has at least 30% of its kinetic energy on the light atoms and their neighbours. The defect's other atoms may have modes of their own, which are given apart, and only where they were calculated and lie over 2% above the bands. The point group is that of the atoms within about 3 Å of the defect, to 0.05 Å. Modes that it makes degenerate are given as one, at their mean, since the cell's shape and its k-points can split them, and can lower the point group too. Wavenumbers are harmonic unless they're called anharmonic, and are for each element's commonest isotope. Whether a mode shows in infrared absorption or Raman scattering isn't calculated. A light atom's force constants and own wavenumbers are with every other atom held, along its three principal axes, and aren't lines of a spectrum. Its quartiles are those of the wavenumbers among which its kinetic energy along that axis is shared once all atoms move. Inside the host's bands these are rough, since they rest mostly on the perfect crystal's force constants, and are no sharp lines. A small v is a vacancy.", "structure_in_r²SCAN": {"shape": "One Li lies on a 6-fold site of Al, with 6 O at 1.91 to 2.17 Å.", "point_group": "C3", "atoms_Å": {"Li#1": "0.000 0.000 0.000", "O#2": "-0.762 1.591 0.729", "O#3": "-0.996 -1.457 0.730", "O#4": "1.761 -0.138 0.729", "O#5": "0.761 1.316 -1.552", "O#6": "-1.521 -0.001 -1.554", "O#7": "0.760 -1.317 -1.553"}, "largest_force_left_eV/Å": 0.007}, "electrons_in_r²SCAN": {"net_spin_μB": 0, "least_gap_within_one_spin_at_the_k_point_eV": 7.76, "energies_of_other_net_spins_above_it_unrelaxed_eV": {"2 μB": 7.87}}, "top_of_the_host's_phonon_bands_in_r²SCAN": "877 cm⁻¹, from the force constants of a perfect cell of 190 sites. Those lack the long-range field of the longest longitudinal optical waves, which may lie higher, or in a gap. Without that field a gap among the optical bands can also close, and a mode in it then isn't listed.", "local_modes": "In r²SCAN none was found about Li#1, whose motion is shared among the host's own modes, or only weakly localised.", "light_atoms_in_r²SCAN": [{"atom": "Li#1", "neighbours_Å": {"O#2": 1.909, "O#3": 1.91, "O#4": 1.911, "O#5": 2.173, "O#7": 2.174, "O#6": 2.174}, "principal_axes": [{"axis": "-0.20 -0.98 0.01", "force_constant_eV/Å²": 6.69, "own_wavenumber_cm⁻¹": 509, "quartiles_cm⁻¹": [440, 510, 550]}, {"axis": "-0.98 0.20 -0.01", "force_constant_eV/Å²": 6.65, "own_wavenumber_cm⁻¹": 508, "quartiles_cm⁻¹": [440, 510, 550]}, {"axis": "-0.01 0.01 1.00", "force_constant_eV/Å²": 4.17, "own_wavenumber_cm⁻¹": 402, "quartiles_cm⁻¹": [340, 380, 420]}]}], "own_wavenumber_of_Li#1_along_its_stiffest_axis": {"by_method_cm⁻¹": {"r²SCAN": 509, "HSE06": 499, "PBEsol": 505, "RPBE": 523}, "methods'_range_as_%_of_their_mean": 4.6}, "bonds_by_method_Å": {"mean from Li#1 to O#2, O#3 and O#4": {"r²SCAN": 1.91, "HSE06": 1.91, "PBEsol": 1.903, "RPBE": 1.9}}, "host_crystal": {"primitive_cell_Å": ["-4.7596 0.0000 0.0000", "2.3798 -4.1219 0.0000", "-2.3798 1.3740 4.3321"], "supercell_matrices": {"80 sites": [[-2, -2, 0], [-2, 0, 0], [0, 0, -2]]}}, "run_times": ["r²SCAN relaxation, force constants and local modes, in VASP, in the small cell (80 atoms): 878 s on 16 vCPUs (AMD EPYC).", "HSE06 relaxation and displacements, in VASP, in the small cell (80 atoms): 794 s on 16 vCPUs (Intel Xeon).", "PBEsol relaxation and displacements, in VASP, in the small cell (80 atoms): 135 s on 16 vCPUs (AMD EPYC).", "RPBE relaxation and displacements, in VASP, in the small cell (80 atoms): 182 s on 16 vCPUs (AMD EPYC).", "r²SCAN single point at another spin, in VASP, in the small cell (80 atoms): 144 s on 16 vCPUs (AMD EPYC)."]}